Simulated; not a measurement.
{"material": "amorphous Si₄₇Sr₄₁Ta₁₂ oxynitride with 18% N", "family": "silicate, aluminate and oxynitride glasses", "design": {"Al": 0, "Mg": 0, "Sr": 41, "La": 0, "Y": 0, "Sc": 0, "Ta": 12, "Ti": 0, "nitrogen": 18}, "nominal_atomic_percent": {"Si": 18.7, "Sr": 16.31, "Ta": 4.77, "O": 49.38, "N": 10.84}, "method": "One small cell of this glass, which a learned potential quenched from the melt. r²SCAN in the DFT code relaxed the atoms without spin, in a cell whose volume the potential had set, and HSE06 was run on the result. A gap lies between a cell's highest filled and lowest empty levels at Γ, so tail and defect states count. The formation energy is from the elements' crystals and O₂ and N₂ molecules, with no correction. The quench is many orders of magnitude faster than any real melt's, and the glass has no hydrogen or pores, so a deposited film may be denser or lighter. This composition may crystallise, unmix or lose nitrogen when it is really melted.", "check_against_measurements": "None of these values has been checked against measurements.", "atoms_in_the_cell": {"N": 9, "O": 39, "Si": 16, "Sr": 13, "Ta": 3}, "shows_crystalline_order": false, "formation_energy_ev_per_atom": -2.724, "r2scan_gap_ev": 3.413, "hse06_gap_ev": 4.447, "relaxation": {"converged": true, "steps": 8, "energy_change_ev": -0.152, "largest_force_left_ev_per_angstrom": 0.032}, "structure_from_the_learned_potential": {"cubic_cell_side_angstrom": 10.64, "positions_angstrom": {"N": [[4.367, 2.267, 1.15], [10.323, 10.247, 8.783], [1.855, 1.501, 7.843], [3.376, 3.737, 6.925], [7.28, 10.516, 8.495], [9.753, 6.331, 2.937], [1.503, 6.282, 1.425], [8.888, 3.411, 4.232], [0.349, 6.118, 5.656]], "O": [[8.552, 10.341, 0.27], [10.018, 8.495, 4.655], [6.905, 3.239, 2.27], [3.66, 7.351, 0.13], [7.031, 5.704, 3.277], [1.428, 6.663, 8.13], [3.073, 10.638, 2.093], [8.48, 4.549, 0.699], [6.247, 5.089, 5.726], [3.366, 6.089, 5.014], [3.367, 7.996, 2.688], [0.151, 8.678, 1.501], [7.222, 3.574, 9.195], [5.17, 10.401, 0.369], [4.978, 9.83, 3.784], [2.93, 9.525, 8.204], [4.499, 6.486, 7.629], [7.425, 6.229, 9.657], [5.562, 9.832, 6.455], [9.732, 0.968, 3.11], [4.643, 0.857, 8.233], [8.601, 8.322, 8.936], [5.814, 4.778, 0.456], [2.765, 0.538, 10.237], [7.392, 9.999, 4.584], [0.697, 4.112, 7.514], [2.542, 9.814, 4.556], [1.004, 2.588, 4.223], [3.836, 5.373, 2.028], [2.316, 3.643, 9.491], [6.043, 7.665, 4.921], [10.362, 2.17, 9.581], [10.319, 3.403, 2.13], [9.886, 1.561, 6.946], [6.59, 1.715, 6.534], [4.547, 3.216, 3.88], [8.382, 6.526, 5.363], [9.58, 5.855, 8.194], [9.902, 6.748, 0.038]], "Si": [[3.106, 6.806, 1.568], [8.918, 6.819, 9.361], [8.701, 9.97, 9.318], [2.093, 3.262, 7.947], [10.191, 2.469, 3.546], [3.422, 9.521, 3.259], [3.05, 0.452, 8.579], [0.079, 1.216, 8.299], [6.11, 0.495, 7.449], [0.407, 5.739, 7.284], [0.03, 7.059, 1.597], [6.001, 9.302, 4.956], [6.899, 6.273, 4.789], [9.862, 6.891, 4.669], [3.926, 0.663, 0.819], [7.221, 4.714, 10.31]], "Sr": [[8.8, 9.403, 2.669], [3.959, 5.215, 9.643], [2.331, 8.026, 6.179], [5.261, 8.613, 9.217], [1.659, 4.896, 3.688], [6.847, 1.522, 10.579], [1.436, 8.366, 9.811], [6.824, 1.801, 4.198], [9.171, 10.012, 6.31], [0.261, 0.675, 0.834], [0.25, 4.324, 10.489], [8.453, 3.481, 7.01], [2.886, 1.601, 5.17]], "Ta": [[5.001, 3.737, 2.105], [8.537, 4.518, 2.701], [4.362, 5.226, 6.27]]}}, "structure_relaxed_by_dft": {"cubic_cell_side_angstrom": 10.64, "positions_angstrom": {"N": [[4.422, 2.243, 1.15], [10.338, 10.247, 8.718], [1.869, 1.506, 7.848], [3.438, 3.765, 7.028], [7.297, 10.528, 8.465], [9.756, 6.333, 2.944], [1.494, 6.298, 1.408], [8.894, 3.456, 4.234], [0.306, 6.128, 5.676]], "O": [[8.577, 10.352, 0.225], [10.11, 8.521, 4.61], [6.918, 3.229, 2.274], [3.69, 7.329, 0.139], [7.009, 5.698, 3.304], [1.429, 6.658, 8.133], [3.088, 10.606, 2.077], [8.481, 4.569, 0.693], [6.275, 5.124, 5.758], [3.292, 6.038, 5.072], [3.331, 7.981, 2.699], [0.13, 8.691, 1.497], [7.228, 3.6, 9.185], [5.202, 10.379, 0.377], [4.987, 9.818, 3.751], [2.938, 9.527, 8.222], [4.469, 6.525, 7.616], [7.409, 6.238, 9.669], [5.537, 9.827, 6.426], [9.595, 0.974, 3.157], [4.668, 0.842, 8.238], [8.622, 8.315, 8.95], [5.82, 4.768, 0.47], [2.801, 0.553, 10.239], [7.393, 9.947, 4.572], [0.732, 4.116, 7.535], [2.559, 9.841, 4.562], [0.984, 2.539, 4.183], [3.81, 5.343, 2.051], [2.318, 3.628, 9.546], [5.968, 7.648, 4.907], [10.405, 2.139, 9.608], [10.248, 3.353, 2.108], [9.893, 1.628, 6.967], [6.58, 1.692, 6.497], [4.59, 3.179, 3.874], [8.358, 6.683, 5.331], [9.579, 5.839, 8.225], [9.892, 6.754, 0.056]], "Si": [[3.109, 6.784, 1.566], [8.91, 6.808, 9.385], [8.721, 9.963, 9.275], [2.121, 3.267, 7.996], [10.151, 2.459, 3.536], [3.419, 9.506, 3.264], [3.071, 0.458, 8.581], [0.087, 1.23, 8.296], [6.113, 0.467, 7.416], [0.402, 5.734, 7.302], [0.027, 7.074, 1.601], [5.984, 9.283, 4.936], [6.891, 6.298, 4.806], [9.865, 6.932, 4.659], [3.952, 0.636, 0.822], [7.214, 4.724, 10.315]], "Sr": [[8.757, 9.367, 2.631], [3.986, 5.18, 9.607], [2.312, 8.029, 6.184], [5.27, 8.604, 9.261], [1.595, 4.903, 3.714], [6.85, 1.519, 10.528], [1.438, 8.358, 9.805], [6.858, 1.764, 4.164], [9.244, 10.105, 6.197], [0.248, 0.655, 0.85], [0.247, 4.303, 10.496], [8.404, 3.503, 7.007], [2.908, 1.635, 5.195]], "Ta": [[5.011, 3.724, 2.117], [8.498, 4.527, 2.695], [4.371, 5.243, 6.291]]}}, "run_times": ["a learned potential's quench at 7 K/ps in LAMMPS, 4 melts to a run, 4 runs (397 to 400 atoms): 3,220 to 4,303 s each on 4 vCPUs (AMD EPYC).", "a learned potential's quench of 6 small cells in LAMMPS (78 atoms): 233 s on 4 vCPUs (AMD EPYC).", "r²SCAN relaxation, 6 runs (76 to 80 atoms): 28 to 88 s each on 16 vCPUs (AMD EPYC).", "r²SCAN single point, 6 runs (76 to 80 atoms): 6 to 11 s each on 16 vCPUs (AMD EPYC).", "HSE06 single point, 6 runs (76 to 80 atoms): 14 to 69 s each on 16 vCPUs (AMD EPYC, Intel Xeon)."]}